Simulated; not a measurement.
{"subject": "Diffusion of O along the Σ19 (116)[1-10] symmetric tilt boundary of Mo (bcc)", "series": ["Solutes and the host's own atoms diffusing along the Σ19 (116)[1-10] symmetric tilt boundary of Mo (bcc), in which the moving element changes", "Diffusion of O along grain boundaries of Mo (bcc), in which the boundary changes", "Diffusion of O along the Σ19 (116)[1-10] symmetric tilt boundary of metals, in which the host changes"], "method": "Plane-wave PAW r²SCAN, at a cutoff of 540 eV, with no spin–orbit coupling, zero-point energy, tunnelling or entropy. The periodic cell has 108 sites and one defect, 8.2 Å from its images. Its size is fixed, as are the atoms at its second boundary, 14.1 Å away. The perfect crystal's cell has 128 sites, and meshes that are about as dense. A learned potential proposed the defect's forms and the hops between them, some of several atoms at once, within about 4.5 Å of the boundary. An optimiser of ours then relaxed on r²SCAN's forces the forms that might be lowest, and the forms and saddles of the lowest routes, aiming at 0.03 eV/Å, on 6 k-points and with a Gaussian smearing of 0.25 eV. Those runs had no spin. For some lesser hop it found only a path that stays under the route's top, and no saddle. Hops in which atoms pass from site to site in a ring round the cell were left out. Each relaxed hop was traced from end to end, in steps that move no atom by more than about 1 Å, so a short one may have no points but its ends and its top. No frequencies were calculated. Each energy is a single point on 32 k-points, with a search for lower electronic states, extrapolated from a smearing of 0.15 eV. There the program solves a few k-points and interpolates to the rest, and the search's trials take a coarser mesh. The other methods are such single points on r²SCAN's deciding structures, on 32 k-points, scaled to their own volume of Mo: PBEsol (510 eV, lengths × 0.9932) and RPBE (510 eV, lengths × 1.008). Lengths, charges and moments are r²SCAN's. A route is a chain of hops that carries O on without end, at least partly along the named direction, and its migration barrier is its highest point over that defect's lowest form. Each activation energy counts from the lowest state in its own cell, so where the boundary binds the mover it can have a higher one than the crystal and still carry more. An activation energy adds the cost of forming that defect from the lowest state of O in the same cell, with the host's atoms taken from or given to the perfect crystal. O was made to travel only as an interstitial.", "known_errors": "In random cases without a gap, a second search, twice as hard and on another potential, changed the easiest direction's value by 0.03 eV on average (2% of the mean value), and by over 0.1 eV in 4 of 32, and the other direction's by 0.02 eV on average (1% of the mean value), and by over 0.1 eV in 3 of 32. In tests, mostly of metals' grain boundaries, a new search in a cell of about twice the area changed the easiest direction's value by 0.15 eV on average (8% of the mean value), and by over 0.1 eV in 7 of 12, and the other direction's by 0.13 eV on average (6% of the mean value), and by over 0.1 eV in 3 of 11. One ordered boundary or interface at 0 K isn't a real one, which is more disordered and has many routes.", "lab_check": "This sort missed its lab check, of activation energies in metals. Differences between guests in one metal were off by 0.41 eV, or 148% of their measured size. Differences between metals' self-diffusion were off by 0.50 eV, or 54% of their measured size. Most guests' measurements are of the triple product, which includes segregation, and were compared with the route's top over the guest in the perfect crystal. The median of three of our higher-energy boundaries stood for a polycrystal. Each was taken in its easiest direction, though a real polycrystal needs the harder ones too.", "clean_boundary": {"method": "r²SCAN", "crystal": "bcc", "sigma": 19, "disorientation_deg": 26.53, "energy_J_m2": 2.155, "excess_volume_A": 0.3, "work_of_separation_J_m2": 4.65, "roomiest_hole_radius_A": 2.23, "roomiest_hole_radius_in_the_bulk_A": 1.76, "repeat_in_coincidence_cells": 1, "found_by": "A search of 2,052 trials on interatomic potentials, ranked by the learned PET-MAD, varied the grains' slide, the boundary's number of atoms and its repeat, at the crystal's composition. r²SCAN relaxed the lowest candidates, and this is the lowest of those that ended soundly, or the simplest that ties with it. Another form lies within 3% of its energy."}, "doubts": ["Some of these results are doubtful; see the notes after them."], "in_the_perfect_crystal": [{"defect": "O on a site", "searched": {"PET-MAD": {"starts": 5, "forms": 1}, "r²SCAN": {"forms": 1}}, "forms": [{"form": "A", "O": {"neighbours_A": {"Mo": [2.03, 2.18, 2.19, 2.19, 2.19]}, "next_atom_beyond_those_A": 3.43, "Voronoi_volume_A3": 13.4, "from_the_nearest_Mo_site_A": 1.3, "Bader_charge_e": -1.2}, "over_the_lowest_form_eV": {"r²SCAN": 0.0}}], "lowest_form_over_the_lowest_state_of_O_here_eV": {"r²SCAN": 0.33, "PBEsol": 0.28, "RPBE": 0.25}}, {"defect": "O as an interstitial", "searched": {"PET-MAD": {"starts": 22, "forms": 2, "paths": 24}, "r²SCAN": {"forms": 1, "paths": 1, "further_tops_looked_at": 3}}, "forms": [{"form": "A", "O": {"neighbours_A": {"Mo": [1.93, 1.93, 2.19, 2.22, 2.27, 2.31]}, "next_atom_beyond_those_A": 3.49, "Voronoi_volume_A3": 9.8, "Bader_charge_e": -1.29}, "over_the_lowest_form_eV": {"r²SCAN": 0.02}}], "lowest_form_over_the_lowest_state_of_O_here_eV": {"r²SCAN": 0.0, "PBEsol": 0.0, "RPBE": 0.0}, "main_hops": [{"hop": 1, "between_forms": ["A", "A"], "atoms_that_move_A": [["O", 1.63]], "O_at_the_top": {"neighbours_A": {"Mo": [1.95, 1.96, 1.97, 1.97]}, "next_atom_beyond_those_A": 2.86, "Voronoi_volume_A3": 10.2, "Bader_charge_e": -1.24}, "top_over_its_two_ends_eV": {"r²SCAN": [-0.02, -0.02]}, "top_over_the_lowest_form_eV": {"r²SCAN": 0.0}}], "lowest_route_in_any_direction": {"hops_in_a_repeat": 2, "repeat_A": 3.15, "highest_hop": 1, "migration_barrier_eV": {"r²SCAN": 0.02, "PBEsol": 0.07, "RPBE": 0.1}}}], "at_the_boundary": [{"defect": "O on a site", "searched": {"PET-MAD": {"starts": 33, "forms": 18}, "r²SCAN": {"forms": 1}}, "forms": [{"form": "A", "O": {"height_A": 1.85, "neighbours_A": {"Mo": [2.05, 2.14, 2.16, 2.19, 2.2]}, "next_atom_beyond_those_A": 3.12, "Voronoi_volume_A3": 12.1, "from_the_nearest_Mo_site_A": 0.98, "Bader_charge_e": -1.25}, "host_atoms_well_off_their_sites": 1, "over_the_lowest_form_eV": {"r²SCAN": 0.0}}]}, {"defect": "O as an interstitial", "searched": {"PET-MAD": {"starts": 124, "forms": 65, "paths": 938}, "r²SCAN": {"forms": 12, "paths": 10, "further_tops_looked_at": 12}}, "forms": [{"form": "A", "O": {"height_A": 0.24, "neighbours_A": {"Mo": [2.0, 2.01, 2.04, 2.04]}, "next_atom_beyond_those_A": 3.21, "Voronoi_volume_A3": 13.0, "Bader_charge_e": -1.22}, "over_the_lowest_form_eV": {"r²SCAN": 0.0}}, {"form": "B", "O": {"height_A": 0.58, "neighbours_A": {"Mo": [2.07, 2.09, 2.11, 2.13, 2.18]}, "next_atom_beyond_those_A": 3.11, "Voronoi_volume_A3": 12.2, "Bader_charge_e": -1.23}, "over_the_lowest_form_eV": {"r²SCAN": 0.01}}, {"form": "C", "O": {"height_A": 0.08, "neighbours_A": {"Mo": [2.02, 2.05, 2.07, 2.1]}, "next_atom_beyond_those_A": 3.07, "Voronoi_volume_A3": 13.3, "Bader_charge_e": -1.21}, "host_atoms_well_off_their_sites": 1, "over_the_lowest_form_eV": {"r²SCAN": 0.17}}, {"form": "D", "O": {"height_A": 0.41, "neighbours_A": {"Mo": [2.02, 2.05, 2.07, 2.1]}, "next_atom_beyond_those_A": 3.12, "Voronoi_volume_A3": 13.3, "Bader_charge_e": -1.21}, "host_atoms_well_off_their_sites": 1, "over_the_lowest_form_eV": {"r²SCAN": 0.33}}, {"form": "E", "O": {"height_A": 0.57, "neighbours_A": {"Mo": [2.05, 2.16, 2.17, 2.22, 2.22]}, "next_atom_beyond_those_A": 2.79, "Voronoi_volume_A3": 11.4, "Bader_charge_e": -1.25}, "over_the_lowest_form_eV": {"r²SCAN": 0.41}}, {"form": "F", "O": {"height_A": 1.0, "neighbours_A": {"Mo": [2.05, 2.15, 2.19, 2.22, 2.23]}, "next_atom_beyond_those_A": 2.75, "Voronoi_volume_A3": 11.3, "Bader_charge_e": -1.25}, "host_atoms_well_off_their_sites": 2, "over_the_lowest_form_eV": {"r²SCAN": 0.64}}, {"form": "G", "O": {"height_A": 1.05, "neighbours_A": {"Mo": [1.99, 2.0, 2.02, 2.22, 2.23]}, "next_atom_beyond_those_A": 2.77, "Voronoi_volume_A3": 10.7, "Bader_charge_e": -1.28}, "over_the_lowest_form_eV": {"r²SCAN": 1.21}}, {"form": "H", "O": {"height_A": 1.27, "neighbours_A": {"Mo": [2.05, 2.06, 2.07, 2.1, 2.11]}, "next_atom_beyond_those_A": 2.82, "Voronoi_volume_A3": 10.6, "Bader_charge_e": -1.25}, "over_the_lowest_form_eV": {"r²SCAN": 1.34}}, {"form": "I", "O": {"height_A": 1.87, "neighbours_A": {"Mo": [2.02, 2.09, 2.12, 2.19, 2.19]}, "next_atom_beyond_those_A": 2.78, "Voronoi_volume_A3": 11.3, "Bader_charge_e": -1.23}, "host_atoms_well_off_their_sites": 1, "over_the_lowest_form_eV": {"r²SCAN": 1.59}}], "lowest_form_over_the_lowest_state_of_O_here_eV": {"r²SCAN": 0.0, "PBEsol": 0.0, "RPBE": 0.0}, "main_hops": [{"hop": 1, "between_forms": ["C", "A"], "atoms_that_move_A": [["Mo", 1.03]], "Mo_at_the_top": {"height_A": 0.8, "neighbours_A": {"O": [2.01]}, "next_atom_beyond_those_A": 2.52, "Voronoi_volume_A3": 16.8, "Bader_charge_e": 0.45}, "top_over_its_two_ends_eV": {"r²SCAN": [0.2, 0.37]}, "top_over_the_lowest_form_eV": {"r²SCAN": 0.37}}, {"hop": 2, "between_forms": ["A", "D"], "atoms_that_move_A": [["Mo", 1.08]], "Mo_at_the_top": {"height_A": 1.28, "neighbours_A": {"O": [2.0]}, "next_atom_beyond_those_A": 2.52, "Voronoi_volume_A3": 16.7, "Bader_charge_e": 0.43}, "top_over_its_two_ends_eV": {"r²SCAN": [0.54, 0.22]}, "top_over_the_lowest_form_eV": {"r²SCAN": 0.54}}, {"hop": 3, "between_forms": ["C", "E"], "atoms_that_move_A": [["O", 1.52], ["Mo", 0.92]], "O_at_the_top": {"height_A": 0.34, "neighbours_A": {"Mo": [2.03, 2.04, 2.13]}, "next_atom_beyond_those_A": 2.46, "Voronoi_volume_A3": 13.4, "Bader_charge_e": -1.21}, "top_over_its_two_ends_eV": {"r²SCAN": [0.44, 0.2]}, "top_over_the_lowest_form_eV": {"r²SCAN": 0.61}}, {"hop": 4, "between_forms": ["F", "D"], "atoms_that_move_A": [["O", 1.48], ["Mo", 0.87], ["Mo", 0.86]], "O_at_the_top": {"height_A": 0.84, "neighbours_A": {"Mo": [2.04, 2.05, 2.12]}, "next_atom_beyond_those_A": 2.44, "Voronoi_volume_A3": 13.3, "Bader_charge_e": -1.21}, "top_over_its_two_ends_eV": {"r²SCAN": [0.14, 0.45]}, "top_over_the_lowest_form_eV": {"r²SCAN": 0.78}}, {"hop": 5, "between_forms": ["A", "G"], "atoms_that_move_A": [["O", 1.77]], "O_at_the_top": {"height_A": 0.96, "neighbours_A": {"Mo": [1.97, 1.99, 2.0, 2.13]}, "next_atom_beyond_those_A": 2.83, "Voronoi_volume_A3": 12.0, "Bader_charge_e": -1.25}, "top_over_its_two_ends_eV": {"r²SCAN": [1.34, 0.13]}, "top_over_the_lowest_form_eV": {"r²SCAN": 1.34}}, {"hop": 6, "between_forms": ["G", "H"], "atoms_that_move_A": [["O", 2.16]], "O_at_the_top": {"height_A": 0.96, "neighbours_A": {"Mo": [2.0, 2.01, 2.02, 2.08]}, "next_atom_beyond_those_A": 2.56, "Voronoi_volume_A3": 10.6, "Bader_charge_e": -1.23}, "top_over_its_two_ends_eV": {"r²SCAN": [0.8, 0.67]}, "top_over_the_lowest_form_eV": {"r²SCAN": 2.01}}, {"hop": 7, "between_forms": ["I", "H"], "atoms_that_move_A": [["O", 1.87], ["Mo", 1.23]], "O_at_the_top": {"height_A": 1.54, "neighbours_A": {"Mo": [2.02, 2.07, 2.08]}, "next_atom_beyond_those_A": 2.38, "Voronoi_volume_A3": 12.2, "Bader_charge_e": -1.22}, "top_over_its_two_ends_eV": {"r²SCAN": [0.54, 0.79]}, "top_over_the_lowest_form_eV": {"r²SCAN": 2.13}}, {"hop": 8, "between_forms": ["I", "B"], "atoms_that_move_A": [["O", 2.26], ["Mo", 1.59]], "O_at_the_top": {"height_A": 1.18, "neighbours_A": {"Mo": [1.98, 2.02, 2.15, 2.18]}, "next_atom_beyond_those_A": 2.71, "Voronoi_volume_A3": 12.9, "Bader_charge_e": -1.19}, "top_over_its_two_ends_eV": {"r²SCAN": [1.09, 2.66]}, "top_over_the_lowest_form_eV": {"r²SCAN": 2.67}}], "lowest_route_along_[1-10]": {"hops_in_a_repeat": 8, "repeat_A": {"[1-10]": 4.46, "[33-1]": 0.0}, "highest_hop": 4, "migration_barrier_eV": {"r²SCAN": 0.78, "PBEsol": 0.69, "RPBE": 0.69}}, "lowest_route_along_[33-1]": {"hops_in_a_repeat": 5, "repeat_A": {"[1-10]": 0.0, "[33-1]": 6.87}, "highest_hop": 8, "migration_barrier_eV": {"r²SCAN": 2.67, "PBEsol": 2.55, "RPBE": 2.47}}}], "result": {"in the perfect crystal": {"carried_in_r²SCAN_by": "O as an interstitial", "activation_energy_eV": {"r²SCAN": 0.02, "PBEsol": 0.07, "RPBE": 0.1}}, "along [1-10]": {"carried_in_r²SCAN_by": "O as an interstitial", "activation_energy_eV": {"r²SCAN": 0.78, "PBEsol": 0.69, "RPBE": 0.69}}, "along [33-1]": {"carried_in_r²SCAN_by": "O as an interstitial", "activation_energy_eV": {"r²SCAN": 2.67, "PBEsol": 2.55, "RPBE": 2.47}}, "segregation_energy_eV_negative_if_bound": {"r²SCAN": -2.73, "PBEsol": -2.64, "RPBE": -2.53}, "easiest_top_over_the_lowest_state_in_the_perfect_crystal_eV": {"r²SCAN": -1.95, "PBEsol": -1.95, "RPBE": -1.85}, "easiest_direction_less_the_perfect_crystal_eV": {"r²SCAN": 0.75, "PBEsol": 0.62, "RPBE": 0.59}, "agreement": "The methods agree on the sign. In r²SCAN, PBEsol and RPBE the activation energy is higher along the boundary. They span 0.16 eV, or 21% of the largest.", "with_the_segregation_energy_counted": {"about": "That difference plus the segregation energy is the change in the activation energy of the flux of O, while it's dilute and in equilibrium with the perfect crystal. A strongly bound one soon fills its sites, and then gains less.", "easiest_direction_less_the_perfect_crystal_eV": {"r²SCAN": -1.98, "PBEsol": -2.02, "RPBE": -1.95}, "agreement": "The methods agree on the sign. In r²SCAN, PBEsol and RPBE that flux has a lower activation energy along the boundary. They span 0.07 eV, or 3% of the largest."}, "log10_rates": {"about": "The common logarithm of (kT/h) exp(−E/kT), per second, with that activation energy as E. The prefactor is assumed, and entropies and correlation are left out, so it may be off by a few powers of ten.", "at_100_C": {"easiest direction": {"r²SCAN": 2.4, "PBEsol": 3.6, "RPBE": 3.6, "spread": 1.2}, "perfect crystal": {"r²SCAN": 12.6, "PBEsol": 11.9, "RPBE": 11.5, "spread": 1.1}}, "at_400_C": {"easiest direction": {"r²SCAN": 7.3, "PBEsol": 8.0, "RPBE": 8.0, "spread": 0.7}, "perfect crystal": {"r²SCAN": 13.0, "PBEsol": 12.6, "RPBE": 12.4, "spread": 0.6}}}}, "structures": {"of": "O as an interstitial, at the boundary, relaxed in r²SCAN", "cell_A": [[4.4559, 6.867, 0.0], [-4.4559, 6.867, 0.0], [0.0, 0.0, 28.1964]], "boundary_at_z_A": 14.1, "symbols": "Mo Mo Mo Mo Mo Mo Mo Mo Mo Mo Mo Mo Mo Mo Mo Mo Mo Mo Mo Mo Mo Mo Mo Mo Mo Mo Mo Mo Mo Mo Mo Mo Mo Mo Mo Mo Mo Mo Mo Mo Mo Mo Mo Mo Mo Mo Mo Mo Mo Mo Mo Mo Mo Mo Mo Mo Mo Mo Mo Mo Mo Mo Mo Mo Mo Mo Mo Mo Mo Mo Mo Mo Mo Mo Mo Mo Mo Mo Mo Mo Mo Mo Mo Mo Mo Mo Mo Mo Mo Mo Mo Mo Mo Mo Mo Mo Mo Mo Mo Mo Mo Mo Mo Mo Mo Mo Mo Mo O", "lowest_form_A": [[1.11, 2.81, 0.49], [3.34, 4.98, 0.5], [1.11, 0.24, 1.03], [3.34, 2.45, 1.87], [3.34, 0.03, 26.59], [1.11, 4.84, 27.13], [3.34, 2.54, 27.31], [1.11, 9.68, 0.49], [3.34, 11.85, 0.5], [1.11, 7.11, 1.03], [3.34, 9.32, 1.87], [3.34, 6.89, 26.59], [1.11, 11.71, 27.13], [3.34, 9.41, 27.31], [1.11, 4.7, 2.19], [3.34, 6.8, 2.63], [1.11, 2.07, 3.3], [3.34, 4.28, 3.72], [1.11, 6.43, 4.21], [3.34, 1.72, 4.79], [1.11, 3.9, 5.26], [3.34, 6.07, 5.74], [1.11, 1.36, 6.28], [3.34, 3.53, 6.79], [1.11, 5.7, 7.28], [3.34, 0.98, 7.82], [1.11, 3.16, 8.31], [3.34, 5.33, 8.81], [1.11, 0.62, 9.32], [3.34, 2.79, 9.86], [1.12, 4.98, 10.3], [3.37, 0.24, 10.85], [1.1, 2.4, 11.35], [3.33, 4.64, 11.79], [1.12, 6.78, 12.47], [3.38, 1.98, 13.01], [1.11, 4.24, 13.18], [3.34, 4.07, 14.58], [1.05, 1.92, 14.69], [3.33, 6.64, 15.2], [1.12, 4.46, 15.98], [3.36, 2.23, 16.39], [1.09, 0.08, 16.85], [3.34, 4.81, 17.44], [1.11, 2.61, 17.87], [3.35, 0.45, 18.39], [1.12, 5.15, 18.93], [3.34, 2.97, 19.42], [1.12, 0.8, 19.91], [3.34, 5.5, 20.44], [1.12, 3.33, 20.94], [3.34, 1.16, 21.44], [1.12, 5.87, 21.98], [3.34, 3.69, 22.47], [1.12, 1.52, 22.96], [3.34, 6.22, 23.49], [1.12, 4.05, 24.01], [3.34, 1.85, 24.44], [1.12, 6.57, 25.06], [3.34, 4.43, 25.53], [1.11, 2.19, 25.94], [1.11, 11.56, 2.19], [3.34, 13.66, 2.63], [1.11, 8.93, 3.31], [3.34, 11.15, 3.72], [1.11, 13.3, 4.21], [3.34, 8.59, 4.79], [1.11, 10.77, 5.26], [3.34, 12.94, 5.74], [1.11, 8.22, 6.29], [3.34, 10.39, 6.79], [1.11, 12.56, 7.28], [3.34, 7.85, 7.82], [1.11, 10.02, 8.32], [3.34, 12.19, 8.8], [1.12, 7.49, 9.34], [3.34, 9.65, 9.86], [1.11, 11.85, 10.28], [3.32, 7.13, 10.9], [1.12, 9.25, 11.4], [3.34, 11.48, 11.79], [1.1, 13.61, 12.35], [3.35, 8.85, 13.06], [1.1, 11.12, 13.17], [3.34, 10.98, 14.58], [1.13, 8.77, 14.62], [3.38, 13.48, 15.33], [1.11, 11.33, 15.97], [3.34, 9.08, 16.32], [1.14, 6.97, 16.8], [3.35, 11.68, 17.45], [1.12, 9.47, 17.87], [3.34, 7.32, 18.37], [1.12, 12.01, 18.93], [3.34, 9.84, 19.41], [1.12, 7.66, 19.9], [3.34, 12.37, 20.44], [1.12, 10.2, 20.94], [3.34, 8.02, 21.43], [1.12, 12.74, 21.98], [3.34, 10.56, 22.47], [1.12, 8.38, 22.96], [3.34, 13.08, 23.49], [1.12, 10.92, 24.01], [3.34, 8.71, 24.44], [1.12, 13.44, 25.06], [3.34, 11.3, 25.53], [1.11, 9.06, 25.94], [2.26, 0.5, 13.86]], "top_of_the_easiest_route_A": [[1.11, 2.81, 0.49], [3.34, 4.98, 0.5], [1.11, 0.24, 1.03], [3.34, 2.45, 1.87], [3.34, 0.03, 26.59], [1.11, 4.84, 27.13], [3.34, 2.54, 27.31], [1.11, 9.68, 0.49], [3.34, 11.85, 0.5], [1.11, 7.11, 1.03], [3.34, 9.32, 1.87], [3.34, 6.89, 26.59], [1.11, 11.71, 27.13], [3.34, 9.41, 27.31], [1.11, 4.68, 2.2], [3.34, 6.79, 2.63], [1.11, 2.04, 3.31], [3.34, 4.26, 3.73], [1.11, 6.41, 4.22], [3.34, 1.68, 4.79], [1.12, 3.86, 5.26], [3.34, 6.03, 5.75], [1.12, 1.3, 6.31], [3.34, 3.48, 6.79], [1.12, 5.64, 7.3], [3.34, 0.92, 7.82], [1.12, 3.09, 8.32], [3.35, 5.27, 8.81], [1.12, 0.55, 9.38], [3.34, 2.7, 9.86], [1.12, 4.9, 10.3], [3.36, 0.16, 10.9], [1.14, 2.3, 11.35], [3.31, 4.51, 11.74], [0.98, 6.66, 12.56], [3.28, 1.88, 13.06], [1.11, 4.1, 13.13], [3.33, 4.2, 14.54], [1.12, 2.07, 14.77], [3.38, 6.76, 15.18], [1.11, 4.62, 15.92], [3.34, 2.37, 16.32], [1.1, 0.23, 16.78], [3.34, 4.93, 17.41], [1.11, 2.73, 17.86], [3.34, 0.56, 18.37], [1.12, 5.25, 18.9], [3.34, 3.07, 19.39], [1.11, 0.89, 19.88], [3.34, 5.59, 20.42], [1.11, 3.41, 20.93], [3.34, 1.23, 21.42], [1.11, 5.93, 21.96], [3.34, 3.75, 22.45], [1.11, 1.57, 22.94], [3.34, 6.26, 23.48], [1.12, 4.09, 24.0], [3.34, 1.88, 24.43], [1.11, 6.6, 25.05], [3.34, 4.45, 25.53], [1.11, 2.21, 25.93], [1.12, 11.55, 2.2], [3.34, 13.65, 2.63], [1.12, 8.91, 3.31], [3.34, 11.13, 3.73], [1.12, 13.27, 4.22], [3.34, 8.55, 4.8], [1.11, 10.73, 5.27], [3.34, 12.9, 5.75], [1.11, 8.17, 6.31], [3.34, 10.34, 6.79], [1.11, 12.5, 7.3], [3.35, 7.79, 7.84], [1.12, 9.95, 8.34], [3.35, 12.13, 8.79], [1.13, 7.4, 9.37], [3.35, 9.55, 9.86], [1.1, 11.77, 10.31], [3.36, 7.03, 10.97], [1.12, 9.1, 11.39], [3.32, 11.36, 11.72], [1.73, 13.44, 13.1], [3.27, 8.87, 13.04], [1.05, 10.92, 13.11], [3.32, 11.18, 14.49], [1.12, 8.84, 14.69], [3.36, 13.68, 15.26], [1.12, 11.46, 15.9], [3.33, 9.23, 16.29], [1.13, 7.1, 16.79], [3.34, 11.8, 17.4], [1.12, 9.59, 17.84], [3.34, 7.43, 18.34], [1.11, 12.12, 18.89], [3.34, 9.94, 19.38], [1.11, 7.75, 19.88], [3.34, 12.46, 20.42], [1.11, 10.28, 20.92], [3.34, 8.1, 21.41], [1.11, 12.8, 21.96], [3.34, 10.62, 22.45], [1.11, 8.44, 22.94], [3.34, 13.13, 23.48], [1.11, 10.96, 24.0], [3.34, 8.75, 24.43], [1.11, 13.46, 25.05], [3.34, 11.32, 25.52], [1.11, 9.08, 25.93], [4.21, 7.06, 13.26]]}, "notes_on_the_results": {"doubts": ["For O as an interstitial, in the perfect crystal: its path is nearly flat, and in r²SCAN, PBEsol and RPBE the point that the search took for its top lies under its lowest form, so the energies count from that point, and the barrier is the size of their difference."]}, "run_times": ["search for forms and paths on the learned potential PET-MAD, 15 runs (108 to 129 atoms): 4 to 1,218 s each on 8 vCPUs (AMD EPYC, Intel Xeon).", "search for forms and paths on the learned potential PET-MAD (109 atoms): 2,213 s on 16 vCPUs (Intel Xeon).", "r²SCAN relaxations of forms, paths and saddles in the DFT code, 35 runs (108 to 129 atoms): 194 to 6,970 s each on 8 vCPUs (AMD EPYC, AMD EPYC 9755, Intel Xeon).", "r²SCAN single point, with a search for lower electronic states, in the DFT code, 3 runs (108 to 128 atoms): 411 to 839 s each on 16 vCPUs (AMD EPYC, Intel Xeon).", "PBEsol stresses of the perfect crystal, for its lattice, in the DFT code (1 atoms): 5 s on 16 vCPUs (AMD EPYC).", "PBEsol single point, with a search for lower electronic states, in the DFT code, 7 runs (108 to 129 atoms): 21 to 43 s each on one H100.", "RPBE stresses of the perfect crystal, for its lattice, in the DFT code (1 atoms): 4 s on 16 vCPUs (AMD EPYC).", "RPBE single point, with a search for lower electronic states, in the DFT code, 6 runs (108 to 129 atoms): 20 to 23 s each on one H100.", "r²SCAN single point, with a search for lower electronic states, in the DFT code, 20 runs (109 to 129 atoms): 33 to 69 s each on one H100.", "PBEsol single point, with a search for lower electronic states, in the DFT code, 3 runs (108 to 128 atoms): 219 to 408 s each on 16 vCPUs (AMD EPYC, Intel Xeon).", "RPBE single point, with a search for lower electronic states, in the DFT code, 4 runs (108 to 129 atoms): 174 to 585 s each on 16 vCPUs (AMD EPYC, Intel Xeon)."]}